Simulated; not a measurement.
{"material": "Pnma LaRhO₃(110) on I4₁/amd BaCu₂O₂(100)", "family": "junctions of semiconductors and insulators", "design": {"substrate": "BaCu2O2", "film": "LaRhO3", "fit": 1}, "method": "One abrupt interface between two stoichiometric slabs in vacuum, at 0 K, with the film strained to the substrate. Indices are on the axes of each space group's standard setting. Each crystal was relaxed beforehand in r²SCAN+rVV10 in VASP. The learned potential PET-MAD ranked its faces and endings, and with D3 chose the arrangement, and but for magnetic metals and some other magnets set the film's thinning and inner displacements and each slab's far face, which DFT holds as they are. r²SCAN+rVV10 in our DFT code (PAW, 480 eV, dipole correction) relaxed up to 6 Å on each side of the interface, and the same atoms of each slab alone, for up to three pairs of endings. The values are those of the pair with the highest work of separation less the cost of its two cuts, which is the potential's less what the bare slabs gain in DFT. Band edges are those of the unstrained bulk crystals in HSE06, plus any spin–orbit shift from r²SCAN in VASP, lined up by the atoms' potentials in each slab's middle, and followed to the interface along any field there.", "check_against_measurements": {"summary": "The valence offsets were compared with published measurements on 103 pairs, whatever face was measured, and the conduction offsets on 40, many of them derived from measured gaps. They were 0.91 and 0.93 eV off (root mean square). Half of the valence offsets were within 0.38 eV, but 19 missed by over 1 eV, and the worst by 3.9 eV. Sorted afterwards, those with a face that is said to be made neutral by a partly filled plane, or with a warning of a field, did no better than predicting no change, and those with a gap of over 6 eV were about 1.2 eV off. The work and the dipole are unchecked. About a fifth of the library was added after this comparison: most of its magnets, ordered alloys and semimetals, every crystal of over 24 atoms, and those with Pr, Nd or a noble gas.", "properties": {"valence offset": {"bar": "missed, with a mean error in a change of 0.92 eV, against a bar of 0.35 and 1.76 for predicting no change", "least_change_taken_as_resolved": "0.95 eV"}, "conduction offset": {"bar": "missed, with a mean error in a change of 0.70 eV, against a bar of 0.35 and 1.42 for predicting no change", "least_change_taken_as_resolved": "0.95 eV"}}}, "known_limit": "Our DFT code often warns that a k-mesh, which is shifted off Γ, lacks the crystal's symmetry. For 107 bulk crystals with that warning, the HSE06 gaps were within 0.1 eV of VASP's. Its effect on the slabs is untested.", "warnings": ["Nothing tests how far the two crystals would react in time, or whether this interface could be grown. Other faces, endings or oxygen contents can give very different values."], "caution": "Some of these results are doubtful; see the notes after them.", "substrate": {"formula": "BaCu2O2", "space_group": "I4_1/amd", "lattice_lengths_A": [5.693, 5.693, 10.027], "face": "(100)", "cells_in_the_ending": 1, "outer_planes_before_relaxing": "Cu, Ba₂Cu₂O₄ at 1.4 Å, Cu₂ at 2.8 Å (the cut goes through a plane of Cu₂, and leaves it partly filled, with Cu)", "on_the_relaxed_bare_face": "each element's outermost atom lies at a depth of 0.0 Å for Cu, 0.3 Å for O and 0.3 Å for Ba", "hse06_gap_eV": 2.58, "r2scan_rvv10_gap_without_spin_orbit_coupling_eV": 1.58, "spin_orbit_coupling_included": true, "bare_ionisation_energy_eV": 4.38, "bare_electron_affinity_eV": 1.8}, "film": {"formula": "LaRhO3", "space_group": "Pnma", "lattice_lengths_A": [5.721, 7.881, 5.514], "face": "(110)", "cells_in_the_ending": 1, "outer_planes_before_relaxing": "Rh, LaO at 0.8 Å, O₄ at 1.2 Å, LaO at 1.5 Å (the cut goes through a plane of Rh₂, and leaves it partly filled, with Rh)", "on_the_relaxed_bare_face": "each element's outermost atom lies at a depth of 0.0 Å for Rh, 0.2 Å for O and 0.3 Å for La", "note": "The lattice lengths are the unstrained crystal's, and the bare levels the strained film's.", "hse06_gap_eV": 2.15, "r2scan_rvv10_gap_without_spin_orbit_coupling_eV": 0.87, "spin_orbit_coupling_included": true, "bare_ionisation_energy_eV": 4.74, "bare_electron_affinity_eV": 2.59}, "fit": "1 cell of LaRhO₃(110) on 1 of BaCu₂O₂(100), with [001] along [010], in 57.1 Å² and 170 atoms; the film is strained by +3.2% and +3.0% in the plane and −3.6% along its normal", "values": {"valence_offset_eV": 0.04, "conduction_offset_eV": -0.4, "work_of_separation_J_per_m2": 1.59, "shortest_distance_across_A": 1.97, "interface_dipole_eV": 0.4, "alignment": "between types I and II, as the two valence edges are nearly level"}, "standard_errors": {}, "definitions": {"valence_offset_eV": "The film's valence edge less the substrate's.", "conduction_offset_eV": "The film's conduction edge less the substrate's.", "work_of_separation_J_per_m2": "The energy to part the interface into two relaxed slabs, with the film still strained.", "shortest_distance_across_A": "The shortest distance between an atom of the substrate and one of the film.", "interface_dipole_eV": "How far joining raises the film's levels against the substrate's, from where a common vacuum level puts them."}, "search": ["the learned potential PET-MAD, with D3's dispersion, relaxed 32 placings, and has a work of separation of 1.78 J/m² for this one", "BaCu₂O₂ ends, before relaxing and in one cell of its face, in Cu, Ba₂Cu₂O₄ at 1.4 Å, Cu₂ at 2.8 Å (the cut goes through a plane of Cu₂, and leaves it partly filled, with Cu)", "LaRhO₃ ends, before relaxing and in one cell of its face, in Rh, LaO at 0.8 Å, O₄ at 1.2 Å, LaO at 1.5 Å (the cut goes through a plane of Rh₂, and leaves it partly filled, with Rh)"], "other_endings": [], "bonding": "shortest distance across 1.97 Å (O–Cu, the film's atom first); contacts within 1.17 times their covalent radii and 0.7 Å of both atoms' shortest: O–Cu 3.5 per nm² at 1.97–2.24 Å, Rh–O 3.5 per nm² at 2.04–2.10 Å, O–Ba 3.5 per nm² at 2.47–2.65 Å, Rh–Cu 1.8 per nm² at 2.52 Å, La–O 3.5 per nm² at 2.71–3.15 Å, La–Cu 1.8 per nm² at 3.02 Å", "structure": {"cell_A": [[5.693, 0.0, 0.0], [0.0, 10.027, 0.0], [0.0, 0.0, 53.76]], "symbols": "Cu Ba Ba Cu Cu O O O O Cu Cu Ba Ba Cu Cu O O O O Cu Cu Ba Ba Cu Cu O O O O Cu Cu Ba Ba Cu Cu O O O O Cu Cu Ba Ba Cu Cu O O O O Cu Cu Ba Ba Cu Cu O O O O Cu Cu Ba Ba Cu Cu O O O O Cu Rh O La O O O O La O Rh Rh O La O O O O La O Rh Rh O La O O O O La O Rh Rh O La O O O O La O Rh Rh O La O O O O La O Rh Rh O La O O O O La O Rh Rh O La O O O O La O Rh Rh O La O O O O La O Rh Rh O La O O O O La O Rh Rh O La O O O O La O Rh", "substrate_atoms": 70, "positions_from_the_learned_potential_A": [[0.0, 0.52, 6.52], [2.85, 2.36, 6.89], [0.0, 5.03, 6.9], [1.42, 8.66, 6.92], [4.26, 8.65, 6.92], [5.69, 2.37, 6.9], [2.84, 4.83, 7.06], [2.84, 9.77, 7.1], [5.69, 7.54, 7.06], [2.85, 6.01, 8.42], [5.69, 1.6, 8.64], [5.69, 7.49, 9.79], [2.85, 9.96, 9.8], [4.27, 3.7, 9.74], [1.41, 3.7, 9.74], [2.85, 7.3, 9.74], [5.69, 0.15, 9.82], [5.69, 4.87, 9.75], [2.84, 2.54, 9.74], [5.69, 1.25, 11.24], [2.85, 6.27, 11.24], [2.85, 2.51, 12.67], [5.69, 5.01, 12.67], [1.42, 8.77, 12.67], [4.27, 8.77, 12.67], [5.69, 2.4, 12.67], [2.85, 5.12, 12.67], [2.85, 9.92, 12.67], [0.0, 7.62, 12.67], [2.85, 6.27, 14.09], [0.0, 1.25, 14.09], [0.0, 7.52, 15.51], [2.85, 0.0, 15.51], [4.27, 3.76, 15.51], [1.42, 3.76, 15.51], [2.85, 7.42, 15.51], [0.0, 0.1, 15.51], [5.69, 4.91, 15.51], [2.85, 2.61, 15.51], [0.0, 1.25, 16.93], [2.85, 6.27, 16.93], [2.85, 2.51, 18.36], [0.0, 5.01, 18.36], [1.42, 8.77, 18.36], [4.27, 8.77, 18.36], [5.69, 2.4, 18.36], [2.85, 5.12, 18.36], [2.85, 9.92, 18.36], [0.0, 7.62, 18.36], [2.85, 6.25, 19.78], [0.03, 1.38, 19.88], [0.01, 7.51, 21.16], [2.9, 0.07, 21.18], [4.23, 3.76, 21.26], [1.37, 3.79, 21.32], [2.88, 7.39, 21.19], [0.07, 0.28, 21.32], [5.63, 4.92, 21.19], [2.8, 2.65, 21.27], [0.09, 1.42, 22.78], [2.65, 6.28, 22.64], [2.96, 2.21, 24.47], [5.13, 5.04, 24.23], [1.79, 8.77, 23.9], [4.77, 8.81, 23.89], [0.07, 2.35, 24.38], [2.36, 5.35, 24.16], [3.28, 9.8, 23.73], [0.38, 7.54, 23.81], [0.41, 0.54, 25.12], [3.73, 4.28, 47.22], [5.09, 5.49, 47.24], [3.47, 7.94, 46.83], [3.93, 2.4, 47.06], [4.75, 9.79, 46.7], [1.9, 0.4, 46.65], [1.26, 7.52, 46.65], [0.71, 2.35, 46.5], [1.99, 4.51, 46.44], [0.63, 5.87, 45.71], [3.53, 0.95, 45.69], [4.7, 7.0, 45.04], [0.62, 9.07, 44.92], [5.69, 4.08, 44.72], [5.29, 1.28, 44.57], [2.37, 2.25, 44.52], [3.03, 9.24, 44.58], [3.38, 4.4, 44.28], [1.89, 6.46, 44.13], [3.53, 7.59, 43.44], [0.64, 2.6, 43.44], [5.19, 8.65, 42.79], [3.56, 0.74, 42.58], [4.07, 5.89, 42.42], [4.63, 2.92, 42.32], [1.78, 3.96, 42.34], [1.22, 1.0, 42.25], [0.71, 6.14, 42.09], [2.35, 8.32, 41.89], [0.66, 9.32, 41.22], [3.51, 4.31, 41.22], [4.66, 0.29, 40.54], [0.6, 2.47, 40.35], [0.1, 7.62, 40.18], [5.24, 4.65, 40.09], [2.4, 5.69, 40.1], [2.95, 2.73, 40.02], [3.45, 7.87, 39.85], [1.81, 0.02, 39.66], [3.51, 1.02, 38.99], [0.66, 6.04, 38.98], [5.21, 2.01, 38.31], [3.56, 4.2, 38.12], [4.07, 9.35, 37.95], [4.63, 6.38, 37.85], [1.78, 7.42, 37.88], [1.22, 4.46, 37.79], [0.71, 9.6, 37.62], [2.35, 1.75, 37.43], [0.66, 2.75, 36.75], [3.51, 7.77, 36.75], [4.66, 3.75, 36.08], [0.6, 5.93, 35.88], [0.1, 1.05, 35.72], [5.24, 8.11, 35.62], [2.4, 9.15, 35.64], [2.95, 6.19, 35.55], [3.45, 1.31, 35.39], [1.81, 3.48, 35.2], [3.51, 4.48, 34.52], [0.66, 9.5, 34.52], [5.21, 5.47, 33.84], [3.56, 7.66, 33.65], [4.07, 2.79, 33.49], [4.63, 9.84, 33.39], [1.78, 0.86, 33.41], [1.22, 7.92, 33.32], [0.71, 3.04, 33.16], [2.35, 5.21, 32.96], [0.66, 6.21, 32.29], [3.51, 1.2, 32.29], [4.66, 7.21, 31.61], [0.6, 9.39, 31.42], [0.1, 4.51, 31.25], [5.24, 1.55, 31.16], [2.4, 2.58, 31.18], [2.94, 9.67, 31.07], [3.45, 4.77, 30.9], [1.81, 6.9, 30.72], [3.52, 7.93, 30.09], [0.66, 2.91, 30.1], [5.12, 9.0, 29.39], [3.55, 1.11, 29.07], [4.14, 6.25, 29.08], [4.64, 3.22, 28.98], [1.77, 4.26, 28.96], [1.19, 1.29, 28.92], [0.75, 6.39, 28.59], [2.43, 8.67, 28.55], [0.7, 9.58, 27.83], [3.54, 4.62, 27.84], [4.85, 0.52, 27.01], [0.58, 2.79, 27.1], [0.34, 7.92, 26.71], [5.25, 4.89, 26.81], [2.59, 6.16, 26.93], [2.98, 3.02, 26.81], [3.62, 8.39, 26.65], [1.87, 0.23, 26.37], [1.53, 6.75, 25.4]], "relaxed_positions_A": [[0.0, 0.52, 6.52], [2.85, 2.36, 6.89], [0.0, 5.03, 6.9], [1.42, 8.66, 6.92], [4.26, 8.65, 6.92], [5.69, 2.37, 6.9], [2.84, 4.83, 7.06], [2.84, 9.77, 7.1], [5.69, 7.54, 7.06], [2.85, 6.01, 8.42], [5.69, 1.6, 8.64], [5.69, 7.49, 9.79], [2.85, 9.96, 9.8], [4.27, 3.7, 9.74], [1.41, 3.7, 9.74], [2.85, 7.3, 9.74], [5.69, 0.15, 9.82], [5.69, 4.87, 9.75], [2.84, 2.54, 9.74], [5.69, 1.25, 11.24], [2.85, 6.27, 11.24], [2.85, 2.51, 12.67], [5.69, 5.01, 12.67], [1.42, 8.77, 12.67], [4.27, 8.77, 12.67], [5.69, 2.4, 12.67], [2.85, 5.12, 12.67], [2.85, 9.92, 12.67], [0.0, 7.62, 12.67], [2.85, 6.27, 14.09], [0.0, 1.25, 14.09], [0.0, 7.52, 15.51], [2.85, 0.0, 15.51], [4.27, 3.76, 15.51], [1.42, 3.76, 15.51], [2.85, 7.42, 15.51], [0.0, 0.1, 15.51], [5.69, 4.91, 15.51], [2.85, 2.61, 15.51], [0.0, 1.25, 16.93], [2.85, 6.27, 16.93], [2.85, 2.51, 18.36], [0.0, 5.01, 18.36], [1.42, 8.77, 18.36], [4.27, 8.77, 18.36], [5.69, 2.4, 18.36], [2.85, 5.12, 18.36], [2.85, 9.92, 18.36], [0.0, 7.62, 18.36], [2.86, 6.26, 19.78], [0.03, 1.37, 19.87], [0.02, 7.52, 21.11], [2.9, 0.07, 21.16], [4.23, 3.75, 21.25], [1.38, 3.78, 21.31], [2.9, 7.41, 21.18], [0.06, 0.28, 21.33], [5.64, 4.91, 21.2], [2.81, 2.64, 21.29], [0.11, 1.4, 22.8], [2.67, 6.33, 22.65], [2.99, 2.15, 24.47], [5.16, 4.97, 24.12], [1.76, 8.72, 23.88], [4.75, 8.74, 23.86], [0.12, 2.34, 24.41], [2.38, 5.35, 24.15], [3.26, 9.73, 23.78], [0.37, 7.49, 23.83], [0.38, 0.43, 25.09], [3.74, 4.3, 47.2], [5.1, 5.52, 47.22], [3.47, 7.96, 46.81], [3.93, 2.42, 47.04], [4.75, 9.81, 46.68], [1.91, 0.42, 46.63], [1.26, 7.54, 46.63], [0.71, 2.37, 46.48], [1.99, 4.53, 46.42], [0.63, 5.89, 45.69], [3.54, 0.97, 45.67], [4.7, 7.02, 45.02], [0.62, 9.09, 44.9], [5.7, 4.1, 44.7], [5.3, 1.3, 44.55], [2.37, 2.28, 44.5], [3.03, 9.26, 44.56], [3.38, 4.43, 44.26], [1.89, 6.48, 44.11], [3.53, 7.61, 43.42], [0.65, 2.62, 43.42], [5.19, 8.67, 42.77], [3.56, 0.76, 42.56], [4.07, 5.91, 42.4], [4.63, 2.94, 42.3], [1.78, 3.98, 42.32], [1.22, 1.02, 42.23], [0.72, 6.17, 42.07], [2.36, 8.34, 41.87], [0.66, 9.34, 41.2], [3.51, 4.33, 41.2], [4.66, 0.31, 40.52], [0.61, 2.5, 40.33], [0.1, 7.64, 40.16], [5.24, 4.68, 40.07], [2.4, 5.71, 40.08], [2.95, 2.75, 40.0], [3.46, 7.9, 39.83], [1.82, 0.05, 39.64], [3.51, 1.05, 38.97], [0.67, 6.06, 38.96], [5.21, 2.03, 38.29], [3.56, 4.22, 38.1], [4.07, 9.37, 37.93], [4.63, 6.4, 37.83], [1.78, 7.44, 37.86], [1.22, 4.48, 37.77], [0.72, 9.63, 37.6], [2.36, 1.77, 37.41], [0.66, 2.77, 36.73], [3.51, 7.79, 36.73], [4.66, 3.77, 36.06], [0.61, 5.96, 35.86], [0.1, 1.08, 35.7], [5.24, 8.14, 35.6], [2.4, 9.17, 35.62], [2.95, 6.21, 35.53], [3.46, 1.33, 35.37], [1.82, 3.51, 35.18], [3.51, 4.51, 34.5], [0.67, 9.52, 34.5], [5.21, 5.49, 33.82], [3.56, 7.68, 33.63], [4.07, 2.81, 33.47], [4.63, 9.86, 33.37], [1.78, 0.88, 33.39], [1.22, 7.94, 33.3], [0.72, 3.06, 33.14], [2.36, 5.23, 32.94], [0.66, 6.23, 32.27], [3.51, 1.22, 32.27], [4.66, 7.23, 31.59], [0.61, 9.42, 31.4], [0.1, 4.54, 31.23], [5.24, 1.57, 31.14], [2.4, 2.6, 31.16], [2.95, 9.7, 31.03], [3.45, 4.78, 30.9], [1.82, 6.95, 30.71], [3.52, 7.95, 30.07], [0.66, 2.93, 30.07], [5.12, 8.99, 29.35], [3.54, 1.15, 29.07], [4.11, 6.26, 29.07], [4.64, 3.26, 28.94], [1.78, 4.28, 28.94], [1.17, 1.33, 28.89], [0.72, 6.42, 28.63], [2.41, 8.71, 28.55], [0.69, 9.61, 27.81], [3.54, 4.66, 27.8], [4.83, 0.55, 26.95], [0.59, 2.81, 27.04], [0.33, 7.92, 26.71], [5.25, 4.92, 26.78], [2.56, 6.13, 26.92], [3.0, 3.07, 26.75], [3.61, 8.46, 26.64], [1.86, 0.3, 26.37], [1.52, 6.72, 25.41]], "largest_force_eV_per_A": 0.042}, "notes_on_the_results": {"warnings": ["BaCu₂O₂'s bare levels, and so the dipole, are those of its partly filled plane, and may be far from a real surface's. So may the line-up, where the crystals hardly bond.", "LaRhO₃'s bare levels, and so the dipole, are those of its partly filled plane, and may be far from a real surface's. So may the line-up, where the crystals hardly bond.", "The joined cell has next to no gap in r²SCAN, so the offsets depend on how the states there are filled.", "The crystals have begun to react or mix, and the values include that. These atoms have lost at least half of their shortest bonds to their own crystal, and are bonded to the other: 1 O of LaRhO₃ (from Rh to Ba).", "Alone, the slab of BaCu₂O₂ has rearranged, moving an atom of Cu by 1.3 Å. Its bare levels are that slab's, and the work is measured against it."]}, "run_times": ["structure search with the learned potential PET-MAD and D3 (170 atoms): 507 s on 16 vCPUs (AMD EPYC).", "r²SCAN+rVV10 potentials and edges of a bulk crystal in our DFT code, 2 runs (10 to 20 atoms): 6 s each on 16 vCPUs (AMD EPYC).", "HSE06 band edges of a bulk crystal in our DFT code (10 atoms): 7 s on 16 vCPUs (AMD EPYC).", "HSE06 band edges of a bulk crystal in our DFT code (20 atoms): 7 s on 60 vCPUs (AMD EPYC).", "r²SCAN+rVV10 relaxation of a slab in our DFT code, 3 runs (70 to 170 atoms): 111 to 951 s each on 16 vCPUs (AMD EPYC, Intel Xeon).", "r²SCAN+rVV10 single point of a slab in our DFT code, 3 runs (70 to 170 atoms): 47 to 658 s each on 16 vCPUs (AMD EPYC, Intel Xeon)."]}